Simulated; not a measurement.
{"subject": "Segregation of Zn to the Σ5 (210)[001] symmetric tilt boundary of Rh (fcc)", "series": ["Guests at the Σ5 (210)[001] symmetric tilt boundary of Rh (fcc), in which the guest changes", "Zn at the grain boundaries of Rh (fcc), in which the boundary changes", "Zn at the Σ5 (210)[001] symmetric tilt boundary of fcc metals, in which the host changes"], "method": "Plane-wave PAW r²SCAN, at a cutoff of 450 eV, with no spin–orbit coupling, zero-point energy or entropy. The periodic cell has 150 sites and one guest for every 0.81 nm² of the boundary, 8.5 Å from its images. Its size is fixed, and its second boundary, whose atoms are held, is 13.1 Å away. The learned potential PET-MAD proposed forms at the boundary from 24 starts. r²SCAN relaxed 8 of those forms, mostly the likeliest to be lowest. The perfect crystal, in a cell of 108 sites, was searched likewise. The starts had the guest both on sites and in holes, and an atom that it replaces goes to the perfect crystal. A guest beside a vacancy wasn't tried, and a large one may lie lower there. Relaxations ran to 0.015 eV/Å, looser than the program's default, on 5 k-points with a Gaussian smearing of 0.25 eV. Each energy is a single point on 25 k-points, at a smearing of 0.15 eV, with a search for lower electronic states, extrapolated to no smearing. In those the program solves a few k-points and interpolates to the rest, which isn't its default, and the search's trials take a coarser mesh. The other cells' meshes are about as dense. The other methods are such single points on r²SCAN's lowest structures, scaled to their own volume of Rh: PBEsol (360 eV, lengths × 0.9943) and RPBE (360 eV, lengths × 1.0142). Neighbours are an element's atoms up to 1.25 times as far as its nearest. A segregation energy is a form's energy less that of the guest's lowest form in the perfect crystal, so a negative one means that the boundary binds it. Whether the guest would dissolve or precipitate isn't tested.", "known_errors": "In our tests on 14 cases in metals, twice the area moved the lowest segregation energy by 0.04 eV on average (6% of the mean size, and at most 0.20 eV), and the change in the work of separation by 0.05 eV on average (5% of the mean size, and at most 0.39 eV). Harder searches on other potentials found a form over 0.05 eV lower, in the bulk or at the boundary, in none of 40 random cases, and on the faces in 1 of 40.", "lab_check": "This sort missed its lab check, of segregation energies in metals. Differences between guests' enthalpies in one metal were off by 0.43 eV, or 139% of their measured size. The median of three of our higher-energy boundaries stood for a polycrystal. Ours is the lowest site's energy at 0 K, while a measurement is made hot, and averages over many sites.", "clean_boundary": {"method": "r²SCAN", "crystal": "fcc", "sigma": 5, "disorientation_deg": 36.87, "energy_J_m2": 1.457, "excess_volume_A": 0.38, "work_of_separation_J_m2": 4.15, "roomiest_hole_radius_A": 2.2, "roomiest_hole_radius_in_the_bulk_A": 1.9, "repeat_in_coincidence_cells": 1, "found_by": "A search of 1,798 trials on interatomic potentials, ranked by the learned PET-MAD, varied the grains' slide, the boundary's number of atoms and its repeat, at the crystal's composition. r²SCAN relaxed the lowest candidates, and this is the lowest of those that ended soundly, or the simplest that ties with it."}, "in_the_perfect_crystal": [{"form": "in place of Rh", "r²SCAN": {"site_without_the_guest": {"neighbours": "12 Rh at a mean 2.69 Å", "Voronoi_volume_A3": 13.7}, "guest_to_neighbours_A": {"Rh": [2.69, 2.69, 2.69, 2.69, 2.69, 2.69, 2.69, 2.69, 2.69, 2.69, 2.69, 2.69]}, "guest_Voronoi_volume_A3": 13.7, "largest_move_of_the_host_A": 0.01, "guest_Bader_charge_e": 0.52}}], "at_the_boundary": [{"form": "in place of Rh, 1.2 Å from the plane", "such_places_per_nm2": 6.19, "r²SCAN": {"site_without_the_guest": {"neighbours": "10 Rh at a mean 2.65 Å", "Voronoi_volume_A3": 14.4}, "guest_to_neighbours_A": {"Rh": [2.38, 2.54, 2.57, 2.57, 2.64, 2.64, 2.67, 2.75, 2.89, 2.89]}, "guest_Voronoi_volume_A3": 14.4, "largest_move_of_the_host_A": 0.04, "guest_Bader_charge_e": 0.45, "segregation_energy_eV": -0.25}}, {"form": "in place of Rh, 1.1 Å from the plane", "such_places_per_nm2": 6.19, "r²SCAN": {"site_without_the_guest": {"neighbours": "10 Rh at a mean 2.64 Å", "Voronoi_volume_A3": 14.3}, "guest_to_neighbours_A": {"Rh": [2.38, 2.54, 2.57, 2.57, 2.63, 2.63, 2.67, 2.79, 2.85, 2.86]}, "guest_Voronoi_volume_A3": 14.3, "largest_move_of_the_host_A": 0.05, "guest_Bader_charge_e": 0.45, "segregation_energy_eV": -0.24}}, {"form": "in place of Rh, on the plane (the roomiest site)", "such_places_per_nm2": 6.19, "r²SCAN": {"site_without_the_guest": {"neighbours": "12 Rh at a mean 2.81 Å", "Voronoi_volume_A3": 16.2}, "guest_to_neighbours_A": {"Rh": [2.77, 2.77, 2.78, 2.78, 2.78, 2.82, 2.82, 2.83, 2.84, 2.85, 2.85, 2.86]}, "guest_Voronoi_volume_A3": 16.3, "largest_move_of_the_host_A": 0.04, "guest_Bader_charge_e": 0.49, "segregation_energy_eV": -0.1}}, {"form": "in place of Rh, 3.7 Å from the plane", "such_places_per_nm2": 6.19, "r²SCAN": {"site_without_the_guest": {"neighbours": "12 Rh at a mean 2.69 Å", "Voronoi_volume_A3": 13.7}, "guest_to_neighbours_A": {"Rh": [2.6, 2.65, 2.65, 2.65, 2.66, 2.66, 2.67, 2.7, 2.73, 2.73, 2.76, 2.76]}, "guest_Voronoi_volume_A3": 13.7, "largest_move_of_the_host_A": 0.04, "guest_Bader_charge_e": 0.51, "segregation_energy_eV": -0.1}}, {"form": "in place of Rh, 3.6 Å from the plane", "such_places_per_nm2": 6.19, "r²SCAN": {"site_without_the_guest": {"neighbours": "12 Rh at a mean 2.68 Å", "Voronoi_volume_A3": 13.7}, "guest_to_neighbours_A": {"Rh": [2.59, 2.65, 2.65, 2.65, 2.67, 2.67, 2.68, 2.7, 2.73, 2.73, 2.76, 2.76]}, "guest_Voronoi_volume_A3": 13.7, "largest_move_of_the_host_A": 0.06, "guest_Bader_charge_e": 0.51, "segregation_energy_eV": -0.09}}, {"form": "in place of Rh, 1.8 Å from the plane", "such_places_per_nm2": 6.19, "r²SCAN": {"site_without_the_guest": {"neighbours": "11 Rh at a mean 2.71 Å", "Voronoi_volume_A3": 15.0}, "guest_to_neighbours_A": {"Rh": [2.6, 2.64, 2.65, 2.73, 2.73, 2.73, 2.74, 2.74, 2.8, 2.8, 2.83]}, "guest_Voronoi_volume_A3": 15.3, "largest_move_of_the_host_A": 0.04, "guest_Bader_charge_e": 0.51, "segregation_energy_eV": -0.09}}, {"form": "in place of Rh, 2.7 Å from the plane (the tightest site)", "such_places_per_nm2": 6.19, "r²SCAN": {"site_without_the_guest": {"neighbours": "12 Rh at a mean 2.69 Å", "Voronoi_volume_A3": 13.7}, "guest_to_neighbours_A": {"Rh": [2.57, 2.57, 2.64, 2.67, 2.67, 2.69, 2.69, 2.71, 2.74, 2.74, 2.74, 2.87]}, "guest_Voronoi_volume_A3": 13.7, "largest_move_of_the_host_A": 0.03, "guest_Bader_charge_e": 0.52, "segregation_energy_eV": -0.08}}], "lowest_form": {"segregation_energy_eV": {"r²SCAN": -0.25, "PBEsol": -0.32, "RPBE": -0.24}, "agreement": "The methods agree on the sign. In r²SCAN, PBEsol and RPBE the boundary binds the guest. They span 0.08 eV, or 25% of the largest."}, "cohesion": {"method": "The cell is parted at the weakest cut that was found for the clean boundary (others may be as weak) by 13 Å of vacuum, with a dipole correction, and relaxed. The change in the work of separation is the guest's energy on the faces less that in its lowest form at the boundary (Rice and Wang's measure), so a positive one strengthens it and a negative one embrittles it. This is ideal brittle parting, with no plasticity, and it matters only as far as the guest gathers there. r²SCAN relaxed 3 of the potential's forms on the faces.", "lab_check": "This sort passed its lab check, of the sign of a guest's effect on cohesion in metals. Most of those measurements are loose, and the size of the change is unchecked.", "doubts": ["Some of these results are doubtful; see the notes after them."], "with_the_guest_in_its_lowest_form_on_or_just_under_either_face": {"form": "in place of Rh, in the outermost plane of a face", "r²SCAN": {"site_without_the_guest": {"neighbours": "6 Rh at a mean 2.62 Å"}, "guest_to_neighbours_A": {"Rh": [2.56, 2.56, 2.6, 2.68, 2.68, 2.68]}, "largest_move_of_the_host_A": 0.03, "guest_Bader_charge_e": 0.37, "change_in_work_function_eV": -0.02, "segregation_energy_eV": -0.92}, "change_in_work_of_separation_eV_per_guest": {"r²SCAN": -0.67, "PBEsol": -0.78, "RPBE": -0.65}, "at_this_coverage": {"r²SCAN": {"J_m2": -0.13, "percent_of_the_clean_work": -3.2}}, "agreement": "The methods agree on the sign. In r²SCAN, PBEsol and RPBE it lowers the work of separation of the boundary. They span 0.13 eV, or 17% of the largest."}, "with_the_guest_left_where_that_cut_finds_it": "the same form", "notes_on_the_results": {"doubts": ["In r²SCAN, on the faces, the cell without the guest is magnetic, which may be an artefact."]}}, "structure": {"about": "The lowest form at the boundary, relaxed in r²SCAN, in Å, from the guest outwards. The boundary is normal to z.", "cell": [[9.502, -4.249, 0.0], [0.0, 8.498, 0.0], [0.0, 0.0, 26.248]], "atoms": "Zn 0.00 0.00 0.00; Rh 0.00 -0.13 2.38; Rh 0.00 0.86 -2.39; Rh 1.90 -0.88 -1.49; Rh -1.90 -0.88 -1.49; Rh 1.93 1.69 -0.61; Rh -1.93 1.69 -0.61; Rh 0.00 -2.59 -0.62; Rh 0.00 2.46 1.23; Rh -1.90 -1.78 1.25; Rh 1.90 -1.78 1.25; Rh 0.00 -1.71 -3.17; Rh 0.00 3.35 -1.49; Rh 3.80 -0.04 0.05; Rh -3.80 -0.04 0.05; Rh 1.90 1.61 3.03; Rh -1.90 1.61 3.03; Rh 0.00 -2.63 3.04; Rh -1.90 -0.02 -4.05; Rh 1.90 -0.02 -4.05; Rh 1.89 -0.94 3.94; Rh -1.90 -0.94 3.94; Rh 1.90 2.53 -3.18; Rh -1.90 2.53 -3.18; Rh 3.80 -0.11 2.41; Rh -3.80 -0.11 2.41; Rh 1.90 -3.40 -2.39; Rh -1.90 -3.40 -2.39; Rh 3.80 0.84 -2.39; Rh -3.80 0.84 -2.39; Rh -1.91 4.21 0.04; Rh 3.80 -2.57 -0.59; Rh 1.91 -4.29 0.04; Rh -3.81 2.48 1.24; Rh 3.81 2.48 1.24; Rh 0.00 0.78 4.83; Rh -1.90 4.13 2.41; Rh 0.00 3.31 3.95; Rh 0.00 1.68 -4.94; Rh 3.80 -1.72 -3.20; Rh -3.80 -1.72 -3.20; Rh -3.81 3.38 -1.51; Rh 1.90 -4.37 2.41; Rh 3.80 -2.63 3.05; Rh 0.00 -0.88 -5.72; Rh 0.00 4.24 -4.06; Rh 1.90 -2.57 -4.94; Rh -1.90 -2.57 -4.94; Rh 0.00 -1.78 5.64; Rh 3.80 0.79 4.84; Rh -3.80 0.79 4.84; Rh 1.90 -3.47 4.84; Rh -3.80 3.31 3.96; Rh 1.90 2.46 5.63; Rh -1.90 2.46 5.63; Rh 3.80 1.68 -4.93; Rh -3.81 1.68 -4.93; Rh 3.81 -5.11 -1.51; Rh 1.90 -0.08 6.51; Rh -1.90 -0.08 6.51; Rh -1.90 3.37 -5.73; Rh 1.90 3.37 -5.73; Rh 1.90 0.81 -6.61; Rh -1.90 0.82 -6.61; Rh 3.80 -0.88 -5.73; Rh -3.80 -0.88 -5.73; Rh -3.80 4.24 -4.06; Rh 3.80 -4.26 -4.07; Rh 3.80 -1.78 5.64; Rh -3.80 -1.78 5.64; Rh -3.80 5.93 -0.59; Rh -1.90 5.03 4.84; Rh 0.00 -3.43 -6.61; Rh 3.80 -5.19 3.96; Rh 0.00 1.61 7.38; Rh -3.80 5.86 3.05; Rh 0.00 4.17 6.51; Rh 0.00 2.52 -7.47; Rh 1.90 -1.73 -7.48; Rh -1.90 -1.73 -7.48; Rh 1.90 -2.63 7.39; Rh -1.90 -2.63 7.39; Rh 0.00 -0.95 8.17; Rh 0.00 -0.05 -8.28; Rh 3.80 -3.43 -6.61; Rh 3.80 1.62 7.39; Rh -3.80 1.62 7.39; Rh -3.80 4.17 6.51; Rh 3.80 -4.33 6.51; Rh 3.80 2.52 -7.48; Rh -3.80 2.52 -7.48; Rh 1.90 3.30 8.17; Rh -1.90 3.30 8.17; Rh 3.80 -0.95 8.18; Rh -3.80 -0.95 8.18; Rh 3.80 -0.05 -8.28; Rh -3.80 -0.05 -8.28; Rh -3.80 5.07 -6.61; Rh 1.90 0.75 9.06; Rh -1.90 0.75 9.06; Rh -1.90 4.20 -8.28; Rh -1.90 1.67 -9.16; Rh 1.90 1.67 -9.16; Rh 1.90 -4.30 -8.28; Rh 0.00 -2.58 -9.16; Rh 0.00 -3.50 9.06; Rh 0.00 2.45 9.93; Rh 3.80 -2.58 -9.16; Rh 1.90 -1.79 9.93; Rh -1.90 -1.79 9.93; Rh 1.90 -0.88 -10.07; Rh -1.90 -0.88 -10.07; Rh 3.80 -3.50 9.06; Rh 0.00 3.37 -10.07; Rh 0.00 -0.11 10.72; Rh 0.00 0.85 -10.71; Rh 3.80 2.45 9.93; Rh -3.80 2.45 9.93; Rh -3.80 5.00 9.06; Rh -3.80 3.37 -10.07; Rh 3.80 -0.11 10.72; Rh -3.80 -0.11 10.72; Rh 1.90 -3.40 -10.71; Rh -1.90 -3.40 -10.71; Rh 3.80 0.85 -10.71; Rh -3.80 0.85 -10.71; Rh -3.80 5.92 -9.16; Rh -1.90 4.14 10.72; Rh 1.90 -4.36 10.72; Rh -1.90 1.61 11.61; Rh 1.90 1.61 11.61; Rh 0.00 -2.64 11.61; Rh 3.80 -5.13 -10.07; Rh 0.00 -1.74 -11.89; Rh 1.90 2.51 -11.89; Rh -1.90 2.51 -11.89; Rh 3.80 -2.63 11.62; Rh 3.80 -1.74 -11.89; Rh -3.80 -1.74 -11.89; Rh 1.90 -0.93 12.52; Rh -1.90 -0.93 12.52; Rh 0.00 3.32 12.52; Rh 0.00 0.78 -13.08; Rh -3.80 3.32 12.52; Rh -3.80 5.86 11.61; Rh 3.80 0.78 -13.08; Rh -3.80 0.78 -13.08; Rh 1.90 -3.47 -13.08; Rh 3.80 -5.18 12.52; Rh -1.90 5.03 -13.08"}, "run_times": ["relaxations with the learned potential PET-MAD, which propose the guest's sites, 3 runs (108 to 150 atoms): 60 to 196 s each on 16 vCPUs (AMD EPYC, Intel Xeon).", "r²SCAN relaxation, 3 runs (108 to 109 atoms): 100 to 184 s each on 8 vCPUs (AMD EPYC).", "r²SCAN single point, with a search for lower electronic states, in the DFT code, 3 runs (108 to 150 atoms): 33 to 113 s each on one H200.", "r²SCAN single point, with a search for lower electronic states, in the DFT code, 8 runs (108 to 150 atoms): 470 to 1,989 s each on 16 vCPUs (AMD EPYC, Intel Xeon).", "PBEsol stresses of the perfect crystal, for its lattice, in the DFT code (1 atoms): 6 s on 16 vCPUs (AMD EPYC).", "PBEsol single point, with a search for lower electronic states, in the DFT code, 2 runs (108 atoms): 144 to 248 s each on 8 vCPUs (AMD EPYC).", "RPBE stresses of the perfect crystal, for its lattice, in the DFT code (1 atoms): 5 s on 16 vCPUs (AMD EPYC).", "RPBE single point, with a search for lower electronic states, in the DFT code, 2 runs (108 atoms): 247 to 381 s each on 8 vCPUs (AMD EPYC).", "r²SCAN relaxation, 9 runs (150 to 151 atoms): 11 to 33 s each on one H200.", "r²SCAN relaxation, 5 runs (150 to 151 atoms): 10 to 42 s each on one H100.", "r²SCAN relaxation (150 atoms): 199 s on 16 vCPUs (Intel Xeon).", "PBEsol single point, with a search for lower electronic states, in the DFT code, 2 runs (150 atoms): 28 to 38 s each on one H200.", "PBEsol single point, with a search for lower electronic states, in the DFT code (150 atoms): 1,067 s on 16 vCPUs (Intel Xeon).", "RPBE single point, with a search for lower electronic states, in the DFT code, 3 runs (150 atoms): 35 to 43 s each on one H200.", "RPBE single point, with a search for lower electronic states, in the DFT code (150 atoms): 758 s on 16 vCPUs (AMD EPYC).", "r²SCAN single point, with a search for lower electronic states, in the DFT code, 2 runs (150 atoms): 241 to 312 s each on one H100.", "PBEsol single point, with a search for lower electronic states, in the DFT code (150 atoms): 41 s on one H100."]}